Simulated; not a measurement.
{"formula": "Zr2PdAu", "space_group": "Pmc2_1", "property": "magnetic ground state among collinear orders", "method": {"name": "r²SCAN", "program": "dft", "known_error": "On metals with no moment on V to Ni or in an f shell in our tests, it told rightly whether a magnet has a net moment or is an antiferromagnet in 4 of 7, gave moments to 7 of 18 that have no magnetic order, and made weak magnets' moments several times too large. Its competing phases and elements may have used any of our builds. Put on one zero, their energies agreed within 0.13 meV per atom in nine of ten, but about one magnetic run in fifty ended in another state."}, "notes": ["The moments are spins alone, and a site's is that within a sphere whose radius is about 0.4 of its atom's shortest bond.", "A label such as Zr1 counts that element's sites, in the structure's order.", "The values with spin–orbit coupling rest on a further run, with no atom moved and the spins started along c. All the others leave it out.", "The polarisation is averaged over about 0.1 eV."], "caution": "Some of these results are doubtful; see the notes after them.", "values": {"magnetic_order": "ferromagnetic", "kind_of_order_is_decided_in_this_method": false, "net_moment_μB_per_formula_unit": 0.28, "magnetisation_T": 0.042, "site_moments_μB": {"Zr1": 0.06, "Zr2": 0.06}, "spin_polarisation_at_fermi_level_percent": 5, "with_spin_orbit": {"net_spin_moment_μB_per_formula_unit": 0.28}, "without_it_on_the_same_k_points": {"net_spin_moment_μB_per_formula_unit": 0.33}, "list_of_orders": [{"order": "parallel spins", "energy_meV_per_magnetic_atom": 0}, {"order": "no moments", "energy_meV_per_magnetic_atom": 0.6}]}, "structure": {"cell": {"a": 4.42, "b": 5.562, "c": 6.405}, "sites": [["Zr", "2a", 0, 0.1218, 0], ["Zr", "2b", 0.5, 0.3974, 0.343], ["Pd", "2a", 0, 0.4007, 0.6239], ["Au", "2b", 0.5, 0.0971, 0.715]], "relaxed_in": "r²SCAN", "starting_structure": "a guess, made by putting other elements into another crystal's structure, and relaxing or resizing it with learned potentials"}, "ground_state": {"method": "r²SCAN", "program": "dft", "energy_above_hull_meV_per_atom": 21}, "notes_on_the_results": {"notes": ["By their coarse meshes of k-points, the list's energies can be several meV off.", "The magnetic order is undecided, since the lowest states are too close to rank with confidence. The values are for one of them. DFT often gives a metal weak moments that the real one lacks, so this one's may not be real.", "This is the lowest state found from seven collinear starts. The list's distances and energies, per Zr, are from rougher runs with fewer k-points, on the structure relaxed from parallel spins. With the full k-points, and relaxed only where that promised a gain, the best other state lies 0.6 meV per Zr higher."]}}